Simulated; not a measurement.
{"what": "One O atom of 25 eV hits bare monoclinic HfO₂(-111), along the normal, as an ion from a plasma would", "aimed_at": "point 1 of an evenly scattered sequence", "series": "Other records change one of the energy, the projectile, the angle, the aim and the surface.", "method": "Born–Oppenheimer dynamics on r²SCAN forces from plane-wave PAW DFT in VASP, at a cutoff of 400 eV, with the PAW files O_GW_new and Hf_sv_GW, the Γ point, Gaussian smearing of 0.08 eV and no dipole correction. Our script moved the atoms by velocity Verlet, with a varying time step. The slab was relaxed in r²SCAN, to forces of 0.03 eV/Å, and starts at rest, with no thermal or zero-point motion. The O arrives as a neutral atom with 25 eV far from the surface, and stands for an ion that has been neutralised on its way in. It starts spin-polarised, and the total spin is free to change. A lower spin is tried as it nears an atom, and is taken once it's the lower state, with the difference going into the projectile's motion. The atoms at the slab's back are on weak springs, with friction and a mass of at least 16 daltons, so that they take up the shock as a deep solid would. Atoms over 4.6 Å to the side of the first contact have a weaker friction, which takes up what would have spread sideways, unless the projectile has touched them or they're off their sites. Spin-polarised states are tried as atoms come loose. They're also tried every 70 steps while a bond is broken. If a trial's state is lower, and the atom or group that gains the moment is loose, that gets the difference back as motion, having been pulled back by too high a state. Otherwise the difference is lost. Whatever comes clear of the slab is taken out of the cell, and its energy is corrected for the rest of its way by calculating it and the slab apart. The run ends 60 fs after the last atom had 1 eV or was on its way out, or at a limit of time or steps. It goes on for up to 510 fs after the hardest collision while a halogen, or a projectile heavier than He, is driven in and most of the energy is potential, since it may then rebound. If a bond has changed, an atom other than H is over 2 Å from its place, or the slab has gained or lost an atom, it's then relaxed with its back held, which is a sudden quench.", "surface": "The slab was cut from the bulk crystal, with 3 trilayers, of which the lowest is held. Its back is bare and relaxed. For this impact it was thickened by 3.2 Å of its crystal. The cell is Hf₄₈O₉₆, over 131 Å², and 12.0 Å thick. Here only 27 atoms count as its back, and the rest are free.", "known_errors": "This is one trajectory, and no yield or mean. The first collision changes smoothly with the aim and the energy, but what leaves and what damage stays can change wholly with a shift of a few tenths of an Å, as a real surface's vibrations would bring. The surface is undamaged, where one under a plasma is soon disordered. The electrons stay in their ground state, so an ion's neutralisation energy and any heating of the electrons are left out. Along the part of its path that lies no more than 1 Å outside the slab, Lindhard and Scharff's formula puts the projectile's loss to them at 2.9 eV (11% of its energy), which is only a rough guide for so slow an atom, and ignores the slab's gap, which should lessen it. A real atom needs spin–orbit coupling to change its total spin, and so may well keep it through a collision in which this one loses it. The usual cells' sizes and frictions were tested with the learned potential NEP89 and a ZBL repulsion, on 780 impacts of Ar at 25 to 75 eV on 13 surfaces, against cells of about 800 to 1,500 atoms, which for the amorphous ones were wider but no deeper. The projectile's fate was the same in 97%, and the energy that it kept differed by a mean 0.4% of the impact's. Where either cell lost an atom off its top, both lost as many in about 70%. The counts of broken bonds differed by 28% of their mean. This sort of impact hasn't been checked against measurements.", "depths": "Depths count down from the host's top, which is the highest atom of its own elements in the slab at rest, outside any loose molecule, and are negative above that. Bonds are judged by distance.", "first_atoms_near_the_line_of_flight_in_r²SCAN": [{"atom": "O", "depth_Å": 1.17, "off_the_line_by_Å": 0.8, "bonded_to": "3 Hf", "its_shortest_bond_Å": 2.07, "Bader_charge_e": -1.32}, {"atom": "Hf", "depth_Å": 1.18, "off_the_line_by_Å": 1.59, "bonded_to": "6 O", "its_shortest_bond_Å": 2.0, "Bader_charge_e": 2.62}, {"atom": "O", "depth_Å": 3.14, "off_the_line_by_Å": 1.78, "bonded_to": "3 Hf", "its_shortest_bond_Å": 2.0, "Bader_charge_e": -1.28}, {"atom": "O", "depth_Å": 5.07, "off_the_line_by_Å": 0.73, "bonded_to": "4 Hf", "its_shortest_bond_Å": 2.14, "Bader_charge_e": -1.36}], "outcome_in_r²SCAN": "The O stays, and once relaxed lies 1.4 Å beneath the host's top, bonded to 3 Hf (2.05 to 2.14 Å). Nothing leaves within 258 fs. Once relaxed, atoms of the slab that have moved by over 1 Å: 1 O (it began 1.2 Å beneath the host's top). The furthest move is 2.73 Å. Bonds between its remaining atoms that are broken: 2 Hf–O. New ones: 1 Hf–O (2.20 Å).", "the_trajectory_in_r²SCAN": {"fs": 258, "steps": 166, "the_projectile's_greatest_depth_Å": 3.07, "its_closest_approaches_Å": {"Hf": 1.51, "O": 1.06}, "falls_to_a_lower_electronic_state": ["0.46 eV at 13 fs, to a lower spin, of which 0.46 went back into motion", "0.01 eV at 48 fs"], "greatest_kinetic_energy_of_one_of_the_slab's_atoms_eV": {"O": {"in_the_trajectory": 7.71, "from_a_head-on_collision_of_two_free_atoms": 25.0}, "Hf": {"in_the_trajectory": 1.8, "from_a_head-on_collision_of_two_free_atoms": 7.55}}, "where_the_energy_is_at_the_end_eV": {"the_motion_of_all_that_left": 0.0, "the_motion_of_all_that_stayed": 10.01, "potential_energy": 9.7, "taken_up_by_friction": 5.48, "lost_in_changes_of_electronic_state": 0.01, "lost_by_the_total's_error": -0.2}, "some_steps": {"columns": ["fs", "the projectile's depth, Å", "its kinetic energy, eV", "its nearest atom, Å", "the slab's kinetic energy, eV", "the potential energy, eV"], "rows": [[0.5, -2.56, 25.08, "O 3.44", 0.0, -0.08], [4.1, -1.93, 25.2, "O 3.00", 0.0, -0.21], [7.7, -1.3, 25.4, "O 2.59", 0.0, -0.42], [11.3, -0.67, 25.46, "O 2.01", 0.01, -0.49], [15.0, -0.04, 25.16, "O 1.47", 0.06, -0.25], [18.7, 0.58, 17.04, "O 1.07", 1.44, 6.57], [19.4, 0.67, 15.01, "O 1.06", 2.51, 7.55], [23.8, 1.16, 11.83, "O 1.40", 8.64, 4.54], [40.4, 2.72, 7.48, "O 1.42", 9.77, 7.79], [70.1, 1.6, 2.16, "Hf 1.76", 7.61, 15.08], [105.3, 1.22, 0.31, "Hf 2.19", 10.19, 13.73], [218.6, 1.66, 0.0, "Hf 1.86", 11.48, 9.43]]}}, "the_hardest_collision": {"about": "The step with the greatest force on the projectile, before anything had left. Its potential energy counts from the slab at rest and the projectile far away, and is a single point in each method on r²SCAN's structures.", "fs": 19.4, "depth_Å": 0.67, "nearest_atom": "O", "distance_Å": 1.06, "r²SCAN_force_eV_per_Å": 36.0, "the_projectile's_kinetic_energy_eV": 15.01, "potential_energy_eV": {"r²SCAN": 7.55, "r²SCAN+rVV10": 7.43, "PBEsol": 6.51, "RPBE": 8.2}, "the_methods'_spread": "1.69 eV, which is 7% of the impact's energy"}, "afterwards": {"about": "The slab was relaxed in r²SCAN to forces of 0.04 eV/Å, which can leave a few tenths of an eV of strain. The lasting energy is that of this slab over the untouched slab's and the free projectile's. The other methods' are single points on r²SCAN's structures.", "lasting_energy_eV (negative is downhill)": {"r²SCAN": -1.86, "r²SCAN+rVV10": -1.99, "PBEsol": -2.17, "RPBE": -1.48}, "methods_on_its_sign": "they agree", "net_moment_before_and_after_μB": [0.0, 2.0], "the_projectile's_place": "0.65 -0.35 -1.36", "the_furthest_moves_of_over_1_Å": ["O from 0.72 -0.34 -1.17 to 2.87 -1.21 0.28"]}, "starting_structure": {"about": "36 atoms at and beneath the first contact, relaxed in r²SCAN. All places are in Cartesian Å, with x and y from the aim, and z from the host's top. The line of flight crosses x = y = 0 at z = 2.00.", "cell": [[11.87, 0.0, 0.0], [-4.945, 11.033, 0.0], [0.0, 0.0, 26.0]], "r²SCAN_gap_on_these_k-points_eV": 4.42, "atoms": ["O 0.83 2.14 0.00", "O -2.49 -2.45 -0.44", "O 3.78 1.22 -0.44", "O -1.90 1.15 -0.56", "O 3.71 -2.53 -0.56", "Hf -0.69 3.01 -0.90", "Hf -1.35 -4.34 -0.90", "Hf 4.92 -0.66 -0.90", "O -0.06 -2.66 -0.96", "O 0.60 4.69 -0.96", "O 0.72 -0.34 -1.17", "Hf -1.30 -0.92 -1.18", "Hf 1.92 1.33 -1.43", "Hf -4.34 -2.35 -1.43", "Hf 1.85 -2.13 -1.48", "Hf -3.76 1.55 -1.48", "O -3.33 -0.46 -1.97", "O 2.93 3.22 -1.97", "O 2.27 -4.14 -1.97", "O 3.08 -0.56 -2.18", "O -2.53 3.12 -2.18", "O 0.24 2.26 -2.50", "O -1.24 -1.28 -3.14", "O 1.46 -2.20 -3.54", "O -4.14 1.48 -3.54", "O 2.26 1.37 -3.76", "Hf -2.99 -0.39 -4.08", "O -1.72 1.22 -4.22", "Hf 2.77 -0.61 -4.30", "Hf -2.83 3.07 -4.30", "Hf 0.22 1.81 -4.49", "O -0.90 3.64 -4.62", "O -1.56 -3.72 -4.62", "Hf -0.30 -2.14 -4.77", "O 0.70 -0.19 -5.07", "O -1.97 -1.20 -5.65"]}, "run_times": ["r²SCAN relaxation in VASP (144 atoms): 2,528 s on 32 vCPUs (Intel Xeon).", "single points of a free atom or molecule in VASP, in several spin states (r²SCAN) (1 atoms): 85 s on 16 vCPUs (AMD EPYC).", "a leg of a r²SCAN trajectory in VASP, 9 runs (145 atoms): 3,173 to 11,634 s each on 32 vCPUs (AMD EPYC, Intel Xeon).", "r²SCAN relaxation in VASP, after an impact (145 atoms): 6,251 s on 32 vCPUs (Intel Xeon).", "single points in VASP (r²SCAN, r²SCAN+rVV10, PBEsol, RPBE), 3 runs (144 to 145 atoms): 715 to 1,487 s each on 32 vCPUs (AMD EPYC, Intel Xeon).", "single points of a free atom or molecule in VASP, in several spin states (r²SCAN, r²SCAN+rVV10, PBEsol, RPBE) (1 atoms): 234 s on 16 vCPUs (AMD EPYC).", "r²SCAN single point in VASP, with Bader's charges by critic2 (144 atoms): 340 s on 32 vCPUs (Intel Xeon)."]}